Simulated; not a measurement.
{"series": "Crystals of N and Nb", "what_changes": "the composition, and with it the structure", "about": "These values are gathered from the members' own records, and the series may have further members that aren't given here. A pair of members is compared in the methods that have both. The methods disagree on it if two put it in opposite orders, each by more than any stated margin, and it's otherwise too close to tell if one is within that margin. Signs are counted likewise. A percentage is null where the mean size is within the margin. Agreement between methods doesn't show that they're right.", "quantities": [{"quantity": "the static energy of formation from the elements, in eV an atom", "methods_and_checks": ["Plane-wave PAW DFT, with no Hubbard U or spin–orbit coupling. rev-vdW-DF2 made the structures, and the other functionals are single points on those. Each energy had a search for lower electronic states, and is extrapolated to no smearing. optB88-vdW is close kin to rev-vdW-DF2, so their agreement shows little, and RPBE has no dispersion, which leaves layered and molecular crystals strained or unbound. N is counted from the free molecule. This sort of solid hasn't been checked against measurements here."], "members": [{"member": "Nb4N5 in I4/m (87)", "rev-vdW-DF2": -1.205, "r²SCAN+rVV10": -1.298, "optB88-vdW": -1.234, "RPBE": -0.869}, {"member": "Nb5N6 in P6_3/mcm (193)", "rev-vdW-DF2": -1.26, "r²SCAN+rVV10": -1.353, "optB88-vdW": -1.28, "RPBE": -0.92}, {"member": "NbN in P6_3/mmc (194)", "rev-vdW-DF2": -1.292, "r²SCAN+rVV10": -1.391, "optB88-vdW": -1.297, "RPBE": -0.93}, {"member": "Nb4N3 in I4/mmm (139)", "rev-vdW-DF2": -1.138, "r²SCAN+rVV10": -1.201, "optB88-vdW": -1.138, "RPBE": -0.838}, {"member": "Nb2N in P-31m (162)", "rev-vdW-DF2": -1.034, "r²SCAN+rVV10": -1.103, "optB88-vdW": -1.028, "RPBE": -0.814}], "agreement": {"margin": 0.01, "all methods": {"on_each_member's_sign": {"agree": 5, "disagree": 0}, "on_each_pair's_order": {"agree": 9, "disagree": 0, "too_close_to_tell": 1}}, "r²SCAN+rVV10 against rev-vdW-DF2": {"on_each_member's_sign": {"agree": 5, "disagree": 0}, "on_each_pair's_order": {"agree": 10, "disagree": 0}, "mean_difference": -0.0834, "mean_absolute_difference_as_percent_of_the_mean_size": 7.0, "mean_absolute_difference_in_changes_between_members_as_percent_of_their_mean_size": 15.0}, "optB88-vdW against rev-vdW-DF2": {"on_each_member's_sign": {"agree": 5, "disagree": 0}, "on_each_pair's_order": {"agree": 10, "disagree": 0}, "mean_difference": -0.0096, "mean_absolute_difference_as_percent_of_the_mean_size": 1.0, "mean_absolute_difference_in_changes_between_members_as_percent_of_their_mean_size": 14.1}, "RPBE against rev-vdW-DF2": {"on_each_member's_sign": {"agree": 5, "disagree": 0}, "on_each_pair's_order": {"agree": 9, "disagree": 0, "too_close_to_tell": 1}, "mean_difference": 0.312, "mean_absolute_difference_as_percent_of_the_mean_size": 26.3, "mean_absolute_difference_in_changes_between_members_as_percent_of_their_mean_size": 50.8}}}]}